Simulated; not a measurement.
{"formula": "Ba4ZnIr3O12", "space_group": "R-3m", "property": "magnetic ground state among collinear orders", "method": {"name": "r²SCAN", "program": "The DFT code, and the DFT code for spin–orbit coupling, in r²SCAN's locally collinear form", "known_error": "On oxides and halides that come out as metals without a U in our tests, it told rightly whether a magnet has a net moment or is an antiferromagnet in 25 of 44, and gave moments to 32 of 38 that have no magnetic order. Its competing phases and elements may have used any of our builds. Put on one zero, their energies agreed within 0.13 meV per atom in nine of ten, but about one magnetic run in fifty ended in another state."}, "notes": ["The moments are spins alone, and a site's is that within a sphere whose radius is about 0.4 of its atom's shortest bond. That holds only a third to three quarters of a 4d or 5d ion's spin.", "A label such as Ir2 counts that element's sites, in the structure's order.", "The values with spin–orbit coupling rest on a further run, with no atom moved and the spins started along c. All the others leave it out.", "Without a U, r²SCAN can turn an insulating oxide or halide with moments into a metal.", "The magnetic orders were compared without spin–orbit coupling, which is strong on Ir, and can change which is lowest.", "r²SCAN can give a metal moments that are too large, or that the real one lacks, and can choose the wrong order."], "caution": "Some of these results are doubtful; see the notes after them.", "values": {"magnetic_order": "antiferromagnetic", "kind_of_order_is_decided_in_this_method": true, "net_moment_μB_per_formula_unit": 0.0, "site_moments_μB": {"Ir2": [0.66, -0.66], "O1": [0.07, -0.07], "O2": [0.15, -0.15]}, "with_spin_orbit": {"sizes_of_spin_moments_μB": {"Ir": {"from": 0.0, "to": 0.63}}}, "without_it_on_the_same_k_points": {"sizes_of_spin_moments_μB": {"Ir": {"from": 0.0, "to": 0.67}}}, "list_of_orders": [{"order": "the ground state's order (spins opposed in all of the Ir2–Ir2 pairs at 5.08 Å and all at 5.62 Å)", "energy_meV_per_magnetic_atom": -18.2}, {"order": "spins opposed in all of the Ir2–Ir2 pairs at 5.08 Å and none at 5.62 Å", "energy_meV_per_magnetic_atom": -14.7}, {"order": "spins opposed in none of the Ir2–Ir2 pairs at 5.08 Å and 1/3 at 5.62 Å (0.5 μB on Ir)", "energy_meV_per_magnetic_atom": -2.3}, {"order": "parallel spins (0.5 μB on Ir)", "energy_meV_per_magnetic_atom": 0}]}, "structure": {"cell": {"a": 5.776, "c": 28.892}, "sites": [["Ba", "6c", 0, 0, 0.1235], ["Ba", "6c", 0, 0, 0.291], ["Zn", "3a", 0, 0, 0], ["Ir", "3b", 0, 0, 0.5], ["Ir", "6c", 0, 0, 0.4114], ["O", "18h", 0.1568, 0.8432, 0.456], ["O", "18h", 0.1619, 0.8381, 0.6254]], "relaxed_in": "r²SCAN", "starting_structure": "a guess, made by putting other elements into another crystal's structure, and relaxing or resizing it with learned potentials"}, "ground_state": {"method": "r²SCAN", "program": "The DFT code, and the DFT code for spin–orbit coupling, in r²SCAN's locally collinear form", "energy_above_hull_meV_per_atom": 2}, "notes_on_the_results": {"notes": ["By their coarse meshes of k-points, the list's energies can be several meV off.", "Spins are opposed in all of the Ir2–Ir2 pairs at 5.12 Å and in all at 5.61 Å. The spins form alternating (001) layers, 4.5 to 5.1 Å apart.", "This is the lowest state found from 14 collinear starts. The list's distances and energies, per magnetic atom, are from rougher runs with fewer k-points, on the structure relaxed from parallel spins. With the two compared states relaxed and with the full k-points, this state lies 24 meV per magnetic atom below parallel spins. The list leaves out further states, from +0.9 up. The atoms that count as magnetic here are 2/3 of the Ir.", "The Ir ions lie on a symmetry axis and, by a rough count from the net moment, may have their d level partly filled. Uniform strains that split it led to no clearly lower state, but no run started from a Jahn–Teller distortion that alternates from ion to ion. So r²SCAN could have missed a gap that needs such a distortion, or an order of the orbitals or charges.", "With spin–orbit coupling, Ir's spin density can point many ways within each atom, and r²SCAN has no unique form for that. The run with it takes the locally collinear form, which follows the spin's direction at each point. The gap and Ir's spin can depend strongly on that choice, and on the code. The projected form, which is the DFT code's default and takes only the spin along one axis, tends to give narrower gaps, and the multicollinear form wider ones. None is known to be the most accurate.", "The integral of the spin density's size, whatever its direction, is 3.40 μB per formula unit with the coupling and 3.62 without it."]}}